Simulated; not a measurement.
{"material": "I4/mmm Bi₂O₂Se(103) on I4/mmm Cs₂HgO₂(101)", "family": "junctions of semiconductors and insulators", "design": {"substrate": "Cs2HgO2", "film": "Bi2O2Se", "fit": 1}, "method": "One abrupt interface between two stoichiometric slabs in vacuum, at 0 K, with the film strained to the substrate. Indices are on the axes of each space group's standard setting. Each crystal was relaxed beforehand in r²SCAN+rVV10 in VASP. The learned potential PET-MAD ranked its faces and endings, and with D3 chose the arrangement, and but for magnetic metals and some other magnets set the film's thinning and inner displacements and each slab's far face, which DFT holds as they are. r²SCAN+rVV10 in our DFT code (PAW, 480 eV, dipole correction) relaxed up to 6 Å on each side of the interface, and the same atoms of each slab alone, for up to three pairs of endings. The values are those of the pair with the highest work of separation less the cost of its two cuts, which is the potential's less what the bare slabs gain in DFT. Band edges are those of the unstrained bulk crystals in HSE06, plus any spin–orbit shift, lined up by the atoms' potentials in each slab's middle, and followed to the interface along any field there. The spin–orbit shifts of Bi₂O₂Se are HSE06's own, on that build. They're how far the whole zone's edges move, against the mean potential, when the coupling is turned on. The spin–orbit shifts of Cs₂HgO₂ are from r²SCAN in VASP.", "check_against_measurements": {"summary": "The valence offsets were compared with published measurements on 103 pairs, whatever face was measured, and the conduction offsets on 40, many of them derived from measured gaps. They were 0.91 and 0.93 eV off (root mean square). Half of the valence offsets were within 0.38 eV, but 19 missed by over 1 eV, and the worst by 3.9 eV. Sorted afterwards, those with a face that is said to be made neutral by a partly filled plane, or with a warning of a field, did no better than predicting no change, and those with a gap of over 6 eV were about 1.2 eV off. The work and the dipole are unchecked. About a fifth of the library was added after this comparison: most of its magnets, ordered alloys and semimetals, every crystal of over 24 atoms, and those with Pr, Nd or a noble gas.", "properties": {"valence offset": {"bar": "missed, with a mean error in a change of 0.92 eV, against a bar of 0.35 and 1.76 for predicting no change", "least_change_taken_as_resolved": "0.95 eV"}, "conduction offset": {"bar": "missed, with a mean error in a change of 0.70 eV, against a bar of 0.35 and 1.42 for predicting no change", "least_change_taken_as_resolved": "0.95 eV"}}}, "known_limit": "Our DFT code often warns that a k-mesh, which is shifted off Γ, lacks the crystal's symmetry. For 107 bulk crystals with that warning, the HSE06 gaps were within 0.1 eV of VASP's. Its effect on the slabs is untested.", "warnings": ["Nothing tests how far the two crystals would react in time, or whether this interface could be grown. Other faces, endings or oxygen contents can give very different values."], "caution": "Some of these results are doubtful; see the notes after them.", "substrate": {"formula": "Cs2HgO2", "space_group": "I4/mmm", "lattice_lengths_A": [4.358, 4.358, 14.579], "face": "(101)", "cells_in_the_ending": 1, "outer_planes_before_relaxing": "Cs, O at 0.8 Å, Hg at 1.4 Å, O at 2.0 Å", "on_the_relaxed_bare_face": "each element's outermost atom lies at a depth of 0.0 Å for Cs, 1.0 Å for O and 1.3 Å for Hg", "hse06_gap_eV": 3.41, "r2scan_rvv10_gap_without_spin_orbit_coupling_eV": 2.44, "spin_orbit_coupling_included": true, "bare_ionisation_energy_eV": 3.88, "bare_electron_affinity_eV": 0.47}, "film": {"formula": "Bi2O2Se", "space_group": "I4/mmm", "lattice_lengths_A": [3.884, 3.884, 12.224], "face": "(103)", "cells_in_the_ending": 1, "outer_planes_before_relaxing": "O, BiSe at 0.6 Å, Bi at 0.9 Å, O at 1.4 Å", "on_the_relaxed_bare_face": "each element's outermost atom lies at a depth of 0.0 Å for O, 0.6 Å for Bi and 0.8 Å for Se", "note": "The lattice lengths are the unstrained crystal's, and the bare levels the strained film's.", "hse06_gap_eV": 0.86, "r2scan_rvv10_gap_without_spin_orbit_coupling_eV": 0.85, "spin_orbit_coupling_included": true, "bare_ionisation_energy_eV": 5.43, "bare_electron_affinity_eV": 4.57}, "fit": "2 cells of Bi₂O₂Se(103) on 2 of Cs₂HgO₂(101), with [010] along [1-1-1], in 66.3 Å² and 130 atoms; the film is strained by +3.4% and −2.2% in the plane and −0.1% along its normal", "values": {"valence_offset_eV": 1.61, "conduction_offset_eV": -0.94, "work_of_separation_J_per_m2": 0.62, "shortest_distance_across_A": 2.2, "interface_dipole_eV": 3.16, "alignment": "straddling (type I), with the lower conduction edge in Bi₂O₂Se and the higher valence edge in Bi₂O₂Se"}, "standard_errors": {}, "definitions": {"valence_offset_eV": "The film's valence edge less the substrate's.", "conduction_offset_eV": "The film's conduction edge less the substrate's.", "work_of_separation_J_per_m2": "The energy to part the interface into two relaxed slabs, with the film still strained.", "shortest_distance_across_A": "The shortest distance between an atom of the substrate and one of the film.", "interface_dipole_eV": "How far joining raises the film's levels against the substrate's, from where a common vacuum level puts them."}, "search": ["the learned potential PET-MAD, with D3's dispersion, relaxed 32 placings, and has a work of separation of 0.66 J/m² for this one", "Cs₂HgO₂ ends, before relaxing and in one cell of its face, in Cs, O at 0.8 Å, Hg at 1.4 Å, O at 2.0 Å", "Bi₂O₂Se ends, before relaxing and in one cell of its face, in O, BiSe at 0.6 Å, Bi at 0.9 Å, O at 1.4 Å"], "other_endings": [], "bonding": "shortest distance across 2.20 Å (Bi–O, the film's atom first); contacts within 1.17 times their covalent radii and 0.7 Å of both atoms' shortest: Bi–O 3.0 per nm² at 2.20–2.50 Å, O–Cs 6.0 per nm² at 2.93–3.51 Å, Se–Cs 3.0 per nm² at 3.34–3.63 Å, Bi–Cs 3.0 per nm² at 3.46–3.64 Å", "structure": {"cell_A": [[2.179, 7.608, 0.0], [-8.715, 0.0, 0.0], [0.0, 0.0, 56.0]], "symbols": "Cs O Hg O Cs Cs O Hg O Cs Cs O Hg O Cs Cs O Hg O Cs Cs O Hg O Cs Cs O Hg O Cs Cs O Hg O Cs Cs O Hg O Cs Cs O Hg O Cs Cs O Hg O Cs O Bi Se Bi O O Bi Se Bi O O Bi Se Bi O O Bi Se Bi O O Bi Se Bi O O Bi Se Bi O O Bi Se Bi O O Bi Se Bi O O Bi Se Bi O O Bi Se Bi O O Bi Se Bi O O Bi Se Bi O O Bi Se Bi O O Bi Se Bi O O Bi Se Bi O O Bi Se Bi O", "substrate_atoms": 50, "positions_from_the_learned_potential_A": [[-4.36, 0.51, 7.02], [-4.35, 3.07, 8.06], [-4.36, 5.0, 8.33], [-4.36, 6.95, 8.67], [-2.18, 2.13, 9.84], [-2.18, 6.69, 11.13], [-4.36, 1.84, 12.03], [-4.36, 3.74, 12.59], [-4.36, 5.64, 13.16], [-2.18, 0.82, 14.0], [-2.18, 5.42, 15.37], [-4.36, 0.6, 16.2], [-4.36, 2.5, 16.77], [-4.36, 4.4, 17.34], [-4.36, 7.18, 18.17], [-2.18, 4.17, 19.54], [-2.18, 6.96, 20.38], [-4.36, 1.25, 20.94], [-4.37, 3.1, 21.64], [-4.37, 5.95, 22.31], [-2.23, 2.73, 23.7], [-2.19, 5.91, 24.4], [-2.03, 7.6, 25.39], [-3.99, 1.82, 26.18], [-4.31, 4.85, 26.15], [0.0, 0.51, 7.02], [0.0, 3.07, 8.06], [-0.0, 5.0, 8.33], [-0.01, 6.95, 8.67], [-6.54, 2.13, 9.84], [-6.54, 6.69, 11.13], [-0.0, 1.84, 12.03], [0.0, 3.74, 12.59], [0.0, 5.64, 13.16], [-6.54, 0.82, 14.0], [-6.54, 5.42, 15.37], [-0.0, 0.6, 16.2], [0.0, 2.5, 16.77], [0.0, 4.4, 17.34], [0.0, 7.18, 18.17], [-6.54, 4.17, 19.54], [-6.54, 6.96, 20.38], [0.0, 1.25, 20.94], [0.01, 3.08, 21.67], [0.0, 5.94, 22.28], [-6.51, 2.73, 23.78], [-6.58, 5.75, 24.47], [-6.53, 7.51, 25.33], [0.06, 1.71, 26.12], [-0.14, 4.58, 25.97], [-7.34, 3.75, 48.98], [-0.72, 4.33, 48.46], [-3.69, 3.1, 48.2], [-7.08, 1.33, 48.14], [-0.45, 2.22, 47.66], [-1.05, 4.48, 46.26], [-3.22, 5.18, 45.85], [-6.34, 3.82, 45.6], [-0.81, 2.32, 45.35], [-2.91, 2.93, 44.86], [-3.65, 5.22, 43.48], [-6.92, 1.97, 42.94], [-0.24, 4.4, 42.78], [-3.33, 3.05, 42.63], [-5.53, 3.6, 42.09], [-7.33, 2.02, 40.67], [-0.8, 2.58, 40.13], [-2.84, 5.0, 39.97], [-5.93, 3.66, 39.82], [0.6, 4.21, 39.28], [-1.21, 2.62, 37.86], [-3.39, 3.18, 37.32], [-6.52, 1.8, 37.16], [0.19, 4.26, 37.01], [-2.0, 4.81, 36.47], [-3.8, 3.22, 35.05], [-5.99, 3.78, 34.51], [-0.4, 2.41, 34.35], [-2.4, 4.86, 34.2], [-4.59, 5.42, 33.66], [-6.36, 3.88, 32.25], [0.2, 4.41, 31.76], [-2.96, 3.07, 31.54], [-4.99, 5.53, 31.41], [0.51, 2.27, 30.91], [-0.2, 4.61, 29.56], [-2.22, 5.25, 29.16], [-5.75, 3.58, 28.89], [0.32, 2.09, 28.43], [-2.19, 3.38, 27.9], [-6.25, 7.55, 48.98], [-1.81, 0.52, 48.46], [-2.6, 6.91, 48.2], [-5.99, 5.13, 48.14], [0.64, 6.02, 47.66], [-2.14, 0.68, 46.26], [-4.31, 1.37, 45.85], [-7.43, 0.01, 45.6], [0.28, 6.12, 45.35], [-1.82, 6.74, 44.86], [-4.74, 1.41, 43.48], [-5.83, 5.78, 42.94], [-1.33, 0.6, 42.78], [-2.24, 6.86, 42.63], [-4.44, 7.41, 42.09], [-6.24, 5.82, 40.67], [0.29, 6.38, 40.13], [-3.92, 1.2, 39.97], [-4.84, 7.46, 39.82], [-0.49, 0.4, 39.28], [-0.12, 6.42, 37.86], [-2.3, 6.99, 37.32], [-5.43, 5.61, 37.16], [-0.9, 0.46, 37.01], [-3.09, 1.01, 36.47], [-2.71, 7.03, 35.05], [-4.9, 7.59, 34.51], [0.69, 6.21, 34.35], [-3.49, 1.06, 34.2], [-5.68, 1.61, 33.66], [-7.49, 0.04, 32.26], [-0.94, 0.79, 31.68], [-1.92, 6.86, 31.65], [-6.04, 1.66, 31.36], [1.54, 6.14, 30.88], [-1.31, 0.78, 29.35], [-3.55, 1.79, 28.33], [-4.59, 7.5, 28.68], [1.09, 6.3, 28.74], [-1.03, 6.6, 27.95]], "relaxed_positions_A": [[-4.36, 0.51, 7.02], [-4.35, 3.07, 8.06], [-4.36, 5.0, 8.33], [-4.36, 6.95, 8.67], [-2.18, 2.13, 9.84], [-2.18, 6.69, 11.13], [-4.36, 1.84, 12.03], [-4.36, 3.74, 12.59], [-4.36, 5.64, 13.16], [-2.18, 0.82, 14.0], [-2.18, 5.42, 15.37], [-4.36, 0.6, 16.2], [-4.36, 2.5, 16.77], [-4.36, 4.4, 17.34], [-4.36, 7.18, 18.17], [-2.18, 4.17, 19.54], [-2.18, 6.96, 20.38], [-4.36, 1.25, 20.94], [-4.36, 3.11, 21.57], [-4.36, 5.95, 22.31], [-2.22, 2.76, 23.74], [-2.18, 5.93, 24.31], [-1.99, 7.63, 25.29], [-3.95, 1.85, 26.07], [-4.33, 4.95, 26.09], [0.0, 0.51, 7.02], [0.0, 3.07, 8.06], [-0.0, 5.0, 8.33], [-0.01, 6.95, 8.67], [-6.54, 2.13, 9.84], [-6.54, 6.69, 11.13], [0.0, 1.84, 12.03], [0.0, 3.74, 12.59], [0.0, 5.64, 13.16], [-6.54, 0.82, 14.0], [-6.54, 5.42, 15.37], [0.0, 0.6, 16.2], [0.0, 2.5, 16.77], [0.0, 4.4, 17.34], [0.0, 7.18, 18.17], [-6.54, 4.17, 19.54], [-6.54, 6.96, 20.38], [0.0, 1.25, 20.94], [0.02, 3.1, 21.6], [0.0, 5.94, 22.28], [-6.48, 2.76, 23.84], [-6.61, 5.8, 24.39], [-6.56, 7.58, 25.22], [0.06, 1.8, 25.96], [-0.14, 4.62, 25.94], [-7.37, 3.79, 48.9], [-0.75, 4.37, 48.38], [-3.72, 3.15, 48.12], [-7.11, 1.37, 48.06], [-0.48, 2.26, 47.58], [-1.08, 4.53, 46.18], [-3.25, 5.22, 45.77], [-6.37, 3.86, 45.52], [-0.84, 2.36, 45.27], [-2.94, 2.97, 44.78], [-3.68, 5.26, 43.4], [-6.95, 2.02, 42.86], [-0.27, 4.44, 42.7], [-3.36, 3.1, 42.55], [-5.56, 3.65, 42.01], [-7.36, 2.06, 40.59], [-0.83, 2.62, 40.05], [-2.86, 5.05, 39.89], [-5.96, 3.7, 39.74], [0.57, 4.25, 39.2], [-1.24, 2.66, 37.78], [-3.42, 3.22, 37.24], [-6.55, 1.85, 37.08], [0.16, 4.3, 36.93], [-2.03, 4.85, 36.39], [-3.83, 3.27, 34.97], [-6.01, 3.83, 34.43], [-0.43, 2.45, 34.27], [-2.43, 4.91, 34.12], [-4.62, 5.46, 33.58], [-6.38, 3.92, 32.16], [0.2, 4.49, 31.65], [-3.04, 3.11, 31.43], [-5.0, 5.58, 31.35], [0.47, 2.32, 30.78], [-0.24, 4.68, 29.45], [-2.24, 5.34, 29.04], [-5.83, 3.63, 28.76], [0.31, 2.17, 28.41], [-2.27, 3.46, 27.78], [-6.28, 7.59, 48.9], [-1.83, 0.57, 48.38], [-2.63, 6.95, 48.12], [-6.02, 5.17, 48.06], [0.61, 6.06, 47.58], [-2.16, 0.72, 46.18], [-4.34, 1.42, 45.77], [-7.46, 0.06, 45.52], [0.25, 6.17, 45.27], [-1.85, 6.78, 44.78], [-4.77, 1.46, 43.4], [-5.86, 5.82, 42.86], [-1.36, 0.64, 42.7], [-2.27, 6.9, 42.55], [-4.47, 7.45, 42.01], [-6.27, 5.86, 40.59], [0.26, 6.42, 40.05], [-3.95, 1.24, 39.89], [-4.87, 7.5, 39.74], [-0.52, 0.45, 39.2], [-0.15, 6.47, 37.78], [-2.33, 7.03, 37.24], [-5.46, 5.65, 37.08], [-0.92, 0.5, 36.93], [-3.12, 1.05, 36.39], [-2.74, 7.07, 34.97], [-4.93, 7.63, 34.43], [0.66, 6.25, 34.27], [-3.52, 1.1, 34.12], [-5.71, 1.65, 33.58], [-7.51, 0.1, 32.17], [-0.95, 0.85, 31.6], [-1.97, 6.9, 31.56], [-6.03, 1.71, 31.3], [1.51, 6.19, 30.79], [-1.35, 0.83, 29.28], [-3.56, 1.85, 28.24], [-4.65, 7.55, 28.6], [1.09, 6.37, 28.66], [-1.06, 6.68, 27.82]], "largest_force_eV_per_A": 0.075}, "notes_on_the_results": {"warnings": ["The comparison with measurements had no search of the whole zone, and took every spin–orbit shift from r²SCAN, so it doesn't test how the edges of Bi₂O₂Se are found here."]}, "run_times": ["structure search with the learned potential PET-MAD and D3 (130 atoms): 263 s on 16 vCPUs (AMD EPYC).", "r²SCAN+rVV10 potentials and edges of a bulk crystal in our DFT code, 2 runs (5 atoms): 5 to 7 s each on 16 vCPUs (AMD EPYC).", "HSE06 band edges of a bulk crystal in our DFT code, 2 runs (5 atoms): 6 to 11 s each on 16 vCPUs (AMD EPYC).", "r²SCAN+rVV10 relaxation of a slab in our DFT code, 3 runs (50 to 130 atoms): 44 to 943 s each on 16 vCPUs (AMD EPYC, Intel Xeon).", "r²SCAN+rVV10 single point of a slab in our DFT code, 3 runs (50 to 130 atoms): 47 to 344 s each on 16 vCPUs (AMD EPYC, Intel Xeon).", "HSE06 band edges of Cs₂HgO₂, at listed points and over the zone, in our DFT code (5 atoms): 11 s on 16 vCPUs (AMD EPYC).", "HSE06 band edges of Bi₂O₂Se, at listed points and over the zone, in our DFT code (5 atoms): 14 s on 16 vCPUs (AMD EPYC).", "HSE06 band edges of Bi₂O₂Se over the zone, without and with spin–orbit coupling, each started from r²SCAN, in our DFT code (5 atoms): 34 s on 16 vCPUs (Intel Xeon)."]}